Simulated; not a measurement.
{"series": "Selective deposition: Mo(CO)₆ [hexacarbonylmolybdenum] on a layer of butanal on each surface", "what_changes": "the surface", "about": "These values are gathered from the members' own records, and the series may have further members that aren't given here. A pair of members is compared in the methods that have both. The methods disagree on it if two put it in opposite orders, each by more than any stated margin, and it's otherwise too close to tell if one is within that margin. Signs are counted likewise. A percentage is null where the mean size is within the margin. Agreement between methods doesn't show that they're right.", "quantities": [{"quantity": "the whole precursor's adsorption energy on the full layer, in eV", "methods_and_checks": ["Plane-wave PAW DFT on slabs in the DFT code. Learned potentials proposed the structures, r²SCAN+rVV10 converged them, and any other method is a single point on those. Energies have no zero-point terms. Each member has the fastest of its searched reactions, by transition-state theory at 250 °C and 10 Pa, so the sort can change along the series. A product can fall back until its by-product leaves, or until a further step uses it up, which is assumed to take a second. An H atom that splits off an arriving molecule on a metal is assumed not to return. The layer is one packing in a small periodic cell, on an ideal slab, and a missing molecule repeats in every cell. A real layer has a range of gaps, and boundaries and dirt, and can spread aside to make room. A co-reactant can also change it, as by hydrolysing a silane's remaining ligands. So these numbers don't say whether a real film grows. No barrier in a layer has been checked against a measurement. Forty cases on layers were searched again, from another seed and with twice the effort. In r²SCAN+rVV10, 76 bound states moved by 0.06 eV on average (5% of the binding), and three were lower by 0.2 to 0.9 eV. 126 reactions' tops moved by 0.15 eV (13% of their mean distance from the gas's level): 12 were lower by 0.2 to 1.3 eV, and 14 higher by 0.2 to 1.0. So the fastest rate at 250 °C moved over a hundredfold on 17 of 75 faces. Both searches share their potentials and their rules for sites, and can miss the same path. These are calculated steps on ideal slabs, and no forecast of whether or where a film grows, even where the methods agree. A rule that we built on such steps called 22 of 50 published cases of selective deposition rightly (44%), where always saying “no selectivity” gets 25."], "members": [{"member": "amorphous Si₃N₄ with 4.3 NH₂ and 4.3 NH per nm²", "r²SCAN+rVV10": -0.59, "rev-vdW-DF2": -0.46, "optB88-vdW": -0.75, "HSE06-D3(BJ)": -0.69, "ωB97M-V": -0.66}, {"member": "bare W(110)", "r²SCAN+rVV10": -0.4, "rev-vdW-DF2": -0.27, "optB88-vdW": -0.52}]}, {"quantity": "the energy of the fastest reaction's top on the full layer, from the reactants, in eV", "methods_and_checks": ["Plane-wave PAW DFT on slabs in the DFT code. Learned potentials proposed the structures, r²SCAN+rVV10 converged them, and any other method is a single point on those. Energies have no zero-point terms. Each member has the fastest of its searched reactions, by transition-state theory at 250 °C and 10 Pa, so the sort can change along the series. A product can fall back until its by-product leaves, or until a further step uses it up, which is assumed to take a second. An H atom that splits off an arriving molecule on a metal is assumed not to return. The layer is one packing in a small periodic cell, on an ideal slab, and a missing molecule repeats in every cell. A real layer has a range of gaps, and boundaries and dirt, and can spread aside to make room. A co-reactant can also change it, as by hydrolysing a silane's remaining ligands. So these numbers don't say whether a real film grows. No barrier in a layer has been checked against a measurement. Forty cases on layers were searched again, from another seed and with twice the effort. In r²SCAN+rVV10, 76 bound states moved by 0.06 eV on average (5% of the binding), and three were lower by 0.2 to 0.9 eV. 126 reactions' tops moved by 0.15 eV (13% of their mean distance from the gas's level): 12 were lower by 0.2 to 1.3 eV, and 14 higher by 0.2 to 1.0. So the fastest rate at 250 °C moved over a hundredfold on 17 of 75 faces. Both searches share their potentials and their rules for sites, and can miss the same path. These are calculated steps on ideal slabs, and no forecast of whether or where a film grows, even where the methods agree. A rule that we built on such steps called 22 of 50 published cases of selective deposition rightly (44%), where always saying “no selectivity” gets 25."], "members": [{"member": "amorphous Si₃N₄ with 4.3 NH₂ and 4.3 NH per nm²", "note": "Mo(CO)₆ → Mo(CO)₅* + CO.", "rev-vdW-DF2": 0.67, "optB88-vdW": 0.35, "HSE06-D3(BJ)": 0.52, "ωB97M-V": 0.55}, {"member": "bare W(110)", "note": "Mo(CO)₆ → Mo(CO)₅* + CO*. Its top is a constrained structure, and no saddle. Somewhere on its path inhibitors have moved across the face, with no barrier calculated for that.", "r²SCAN+rVV10": 0.7, "rev-vdW-DF2": 1.12, "optB88-vdW": 0.86}]}, {"quantity": "the whole precursor's adsorption energy on the layer with one molecule missing, in eV", "methods_and_checks": ["Plane-wave PAW DFT on slabs in the DFT code. Learned potentials proposed the structures, r²SCAN+rVV10 converged them, and any other method is a single point on those. Energies have no zero-point terms. Each member has the fastest of its searched reactions, by transition-state theory at 250 °C and 10 Pa, so the sort can change along the series. A product can fall back until its by-product leaves, or until a further step uses it up, which is assumed to take a second. An H atom that splits off an arriving molecule on a metal is assumed not to return. The layer is one packing in a small periodic cell, on an ideal slab, and a missing molecule repeats in every cell. A real layer has a range of gaps, and boundaries and dirt, and can spread aside to make room. A co-reactant can also change it, as by hydrolysing a silane's remaining ligands. So these numbers don't say whether a real film grows. No barrier in a layer has been checked against a measurement. Forty cases on layers were searched again, from another seed and with twice the effort. In r²SCAN+rVV10, 76 bound states moved by 0.06 eV on average (5% of the binding), and three were lower by 0.2 to 0.9 eV. 126 reactions' tops moved by 0.15 eV (13% of their mean distance from the gas's level): 12 were lower by 0.2 to 1.3 eV, and 14 higher by 0.2 to 1.0. So the fastest rate at 250 °C moved over a hundredfold on 17 of 75 faces. Both searches share their potentials and their rules for sites, and can miss the same path. These are calculated steps on ideal slabs, and no forecast of whether or where a film grows, even where the methods agree. A rule that we built on such steps called 22 of 50 published cases of selective deposition rightly (44%), where always saying “no selectivity” gets 25."], "members": [{"member": "bare W(110)", "r²SCAN+rVV10": -0.83, "rev-vdW-DF2": -0.56, "optB88-vdW": -0.81}]}, {"quantity": "the energy of the fastest reaction's top on the layer with one molecule missing, from the reactants, in eV", "methods_and_checks": ["Plane-wave PAW DFT on slabs in the DFT code. Learned potentials proposed the structures, r²SCAN+rVV10 converged them, and any other method is a single point on those. Energies have no zero-point terms. Each member has the fastest of its searched reactions, by transition-state theory at 250 °C and 10 Pa, so the sort can change along the series. A product can fall back until its by-product leaves, or until a further step uses it up, which is assumed to take a second. An H atom that splits off an arriving molecule on a metal is assumed not to return. The layer is one packing in a small periodic cell, on an ideal slab, and a missing molecule repeats in every cell. A real layer has a range of gaps, and boundaries and dirt, and can spread aside to make room. A co-reactant can also change it, as by hydrolysing a silane's remaining ligands. So these numbers don't say whether a real film grows. No barrier in a layer has been checked against a measurement. Forty cases on layers were searched again, from another seed and with twice the effort. In r²SCAN+rVV10, 76 bound states moved by 0.06 eV on average (5% of the binding), and three were lower by 0.2 to 0.9 eV. 126 reactions' tops moved by 0.15 eV (13% of their mean distance from the gas's level): 12 were lower by 0.2 to 1.3 eV, and 14 higher by 0.2 to 1.0. So the fastest rate at 250 °C moved over a hundredfold on 17 of 75 faces. Both searches share their potentials and their rules for sites, and can miss the same path. These are calculated steps on ideal slabs, and no forecast of whether or where a film grows, even where the methods agree. A rule that we built on such steps called 22 of 50 published cases of selective deposition rightly (44%), where always saying “no selectivity” gets 25."], "members": [{"member": "bare W(110)", "note": "Mo(CO)₆ → Mo(CO)₅* + CO*. It's taken to have no barrier, which DFT didn't test."}]}]}